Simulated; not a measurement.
{"property": "nucleation of a metal on a surface: a small cluster, flat against heaped", "metal": "Zn", "atoms": 4, "substrate": "monolayer 1T-HfS₂", "series": ["Zn clusters on monolayer 1T-HfS₂, by the number of atoms", "Clusters of 4 atoms on monolayer 1T-HfS₂, by the metal", "Clusters of 4 Zn atoms, by the substrate"], "slab": "It's one free-standing layer. Its cell has 48 atoms.", "method": "Plane-wave PAW DFT, with a dipole correction, a 2×2 k-mesh and 0.03 eV of Gaussian smearing, from which the energies are extrapolated to none. r²SCAN+rVV10 (cutoff 450 eV) chose the structures. PBEsol (420 eV) and rev-vdW-DF2 (420 eV) relaxed those again wherever they give a value, with no wider search. Each of these has its own lattice constant. HSE06+D3(BJ) (420 eV) gives single points on r²SCAN+rVV10's structures. In the DFT code each final energy had a search for lower electronic states with collinear spins, which doesn't try every magnetic order. There is no spin–orbit, zero-point or thermal term, and no vibrations were calculated. The free atom is in each method's lowest state, which needn't be the real atom's.", "search": "The learned potentials PET-MAD-S v1.6.0 and PET-OMat-S v1.0.0 (with D3) and a third one relaxed 530 random, grown and altered starts, and any that split or came within 4.3 Å of its periodic image was dropped. r²SCAN+rVV10 at 450 eV on a 1×1 k-mesh shifted off Γ began to relax 18 of their low structures, and went on with 7, of which 3 had the full settings. A potential also chose some of the relaxations' steps, but every structure here ends on DFT's own forces (at most 0.06 eV/Å, or 0.08 in the other relaxed methods).", "definitions": "A cluster is heaped if an atom sits on top of others, or stands over 1.2 Å above one and clearly further from the slab, so an upright one counts. Any other is called flat, and can be tilted, puckered or even three-dimensional. Either may be a saddle. One under which a bond of the slab has parted counts apart, as reacted. Reactions, alloying and defects weren't searched for. But for their difference, the energies are of the lower of flat and heaped, and a positive binding is a gain.", "known_errors": "This method missed our own marks against measurements. In r²SCAN+rVV10, dimers' binding on metals had a median error of 47% (0.09 eV; always guessing the measured median gives 34%), too strong in 6 of 14, with the right sign in 10 of 11 changes over 0.1 eV. Lone atoms' binding, nearly all on metals, had a median error of 26% (0.53 eV; always guessing the measured median gives 15%), too strong in 21 of 26, with the right sign in 48 of 62 changes over 0.1 eV. Whether the flat cluster of six is the lower gave the observed wetting in 50 of 59 pairs, and wrongly said 'wets' in 9 and 'does not wet' in 0, while guessing that metals alone are wetted gets 50. No nitride, silica or passivated face was among these. A search of twice the effort from another seed, on 25 random pairs of this sort, ended over 0.1 eV lower for 8 of 129 structures and as much higher for 1 (by at most 1.2 eV, or 11% of that one's binding against free atoms). It found 6 forms that the first hadn't, and missed 3. With a denser mesh (and a metal one layer thicker) or a wider sheet, the binding per atom of 12 clusters of four against free atoms moved by at most 0.09 eV (2%). Heaped less flat moved by at most 0.11 eV (10% of its mean size), but for one case whose new search missed the lowest heap, by 2.0 eV.", "doubts": ["Some of these results are doubtful; see the notes after them."], "energies_eV": {"heaped less flat, for the whole cluster (positive if flat is lower)": {"r²SCAN+rVV10": 0.49, "PBEsol": 0.35, "rev-vdW-DF2": 0.33, "HSE06+D3(BJ)": 0.48}, "binding per atom, against lone adatoms": {"r²SCAN+rVV10": 0.59, "PBEsol": 0.56, "rev-vdW-DF2": 0.32, "HSE06+D3(BJ)": 0.32}, "binding of the last atom, against a lone adatom": {"r²SCAN+rVV10": 0.73, "PBEsol": 0.55, "rev-vdW-DF2": 0.47}, "energy per atom over the bulk metal": {"r²SCAN+rVV10": 0.91, "PBEsol": 0.78, "rev-vdW-DF2": 0.62}, "binding per atom, against free atoms": {"r²SCAN+rVV10": 0.77, "PBEsol": 0.8, "rev-vdW-DF2": 0.48, "HSE06+D3(BJ)": 0.69}, "binding against two clusters, of 2 and 2 atoms": {"r²SCAN+rVV10": 1.51, "PBEsol": 1.2, "rev-vdW-DF2": 1.01, "HSE06+D3(BJ)": 1.44}}, "agreement_on_the_sign": {"heaped less flat, for the whole cluster (positive if flat is lower)": "all 4 methods agree", "binding per atom, against lone adatoms": "all 4 methods agree"}, "structures_in_r²SCAN+rVV10": {"surface_cell_ang": [[14.53, 0.0], [7.27, 12.59]], "flat": {"shape": "a line", "raised_atoms": 0, "distances_between_neighbours_ang": [2.35, 2.36, 2.36], "each_atom's_nearest_in_the_slab_ang": ["S 2.32", "S 2.77", "S 2.71", "S 2.33"], "heights_over_the_clean_slab's_highest_atom_but_H_ang": [1.88, 2.46, 2.42, 1.82], "largest_move_of_a_slab_atom_but_H_ang": 0.14, "bader_charge_e": 1.33, "atoms'_Hirshfeld_moments_muB": [0.0, 0.0, 0.0, 0.0], "moment_of_the_cell_muB": 0.0, "work_function_eV": 4.3, "binding_within_the_cluster_lifted_off_and_frozen_eV": -0.27, "binding_of_that_frozen_cluster_to_the_slab_eV": 3.36, "distance_to_its_periodic_image_ang": 8.1, "atoms_from_its_middle_ang": ["Zn 0.86 -3.34 -0.27", "Zn 0.28 -1.14 0.32", "Zn -0.19 1.17 0.27", "Zn -0.96 3.31 -0.33"], "nearest_slab_atoms_ang": ["S 0.95 -4.67 -2.17", "S -0.89 4.78 -2.14", "S 0.92 1.62 -2.16", "S -0.85 -1.50 -2.19", "S -2.65 1.64 -2.15", "S 2.70 -1.53 -2.14"]}, "heaped": {"shape": "planar", "raised_atoms": 2, "distances_between_neighbours_ang": [2.37, 2.37, 2.54], "each_atom's_nearest_in_the_slab_ang": ["S 3.20", "S 2.40, S 2.60", "S 2.40, S 2.60", "S 5.42"], "heights_over_the_clean_slab's_highest_atom_but_H_ang": [2.8, 1.55, 1.55, 5.02], "largest_move_of_a_slab_atom_but_H_ang": 0.27, "bader_charge_e": 1.25, "atoms'_Hirshfeld_moments_muB": [0.0, 0.0, 0.0, 0.0], "moment_of_the_cell_muB": 0.0, "work_function_eV": 4.08, "binding_within_the_cluster_lifted_off_and_frozen_eV": 0.21, "binding_of_that_frozen_cluster_to_the_slab_eV": 2.4, "distance_to_its_periodic_image_ang": 10.5, "atoms_from_its_middle_ang": ["Zn -0.20 -0.12 0.07", "Zn 0.67 -1.93 -1.18", "Zn -1.34 1.55 -1.18", "Zn 0.86 0.50 2.29"], "nearest_slab_atoms_ang": ["S -2.96 2.40 -2.73", "S 0.60 -3.76 -2.73", "S 2.34 -0.74 -2.78", "S 0.53 2.39 -2.78", "S -1.19 -0.69 -2.91", "Hf 0.61 -1.75 -4.44", "Hf -1.21 1.40 -4.44"]}}, "states_in_HSE06+D3(BJ)": {"flat": {"moment_of_the_cell_muB": 0.0, "work_function_eV": 4.1}, "heaped": {"moment_of_the_cell_muB": 0.0, "work_function_eV": 3.87}, "clean slab": {"band_edges_from_the_vacuum_on_a_3x3_mesh_through_Gamma_eV": [-7.02, -4.89]}, "D3's_part_of_heaped_less_flat_which_can_jump_with_coordination_eV": 0.15}, "lone_adatom": {"binding_against_the_free_atom_eV": {"r²SCAN+rVV10": 0.18, "PBEsol": 0.23, "rev-vdW-DF2": 0.16, "HSE06+D3(BJ)": 0.38}, "in_r²SCAN+rVV10": {"each_atom's_nearest_in_the_slab_ang": ["S 3.27"], "heights_over_the_clean_slab's_highest_atom_but_H_ang": [2.53], "largest_move_of_a_slab_atom_but_H_ang": 0.03, "bader_charge_e": 0.11, "atoms'_Hirshfeld_moments_muB": [0.0], "moment_of_the_cell_muB": 0.0, "highest_filled_and_lowest_empty_level_on_the_mesh_from_the_vacuum_eV": [-5.91, -5.09]}}, "free_atom's_unpaired_electrons": {"r²SCAN+rVV10": 0.0, "PBEsol": 0.0, "rev-vdW-DF2": 0.0, "HSE06+D3(BJ)": 0.0}, "bulk_metal_cohesive_energy_eV": {"r²SCAN+rVV10": 1.69, "PBEsol": 1.58, "rev-vdW-DF2": 1.1}, "clean_slab_in_r²SCAN+rVV10": {"band_edges_from_the_vacuum_on_a_3x3_mesh_through_Gamma_eV": [-6.71, -5.08]}, "other_runs": "Those of the lone adatom, the clean slab and the other references are in this pair's record of two atoms, and each smaller cluster's in its own.", "notes_on_the_results": {"doubts": ["The program questioned the state or energy of the flat cluster in HSE06+D3(BJ) (excitonic_instability) and the heaped cluster in HSE06+D3(BJ) (excitonic_instability)."]}, "run_times": ["relaxations with a learned potential, and not DFT, 5 runs (52 atoms): 1 to 15 s each on one shared H100.", "search for a cluster's structures on the learned potential PET-MAD-S v1.6.0 (52 atoms): 271 s on 8 vCPUs (Intel Xeon).", "search for a cluster's structures on the learned potential PET-OMat-S v1.0.0 (52 atoms): 311 s on 8 vCPUs (AMD EPYC).", "r²SCAN+rVV10 points of a first look at a cluster, in the DFT code, 5 runs (52 atoms): 11 to 12 s each on one H100.", "r²SCAN+rVV10 points of a first look at a cluster (first steps chosen on PET-MAD-S v1.6.0, corrected to them), in the DFT code, 6 runs (52 atoms): 18 to 34 s each on one H100.", "r²SCAN+rVV10 points of a first look at a cluster (first steps chosen on PET-OMat-S v1.0.0, corrected to them), in the DFT code, 7 runs (52 atoms): 17 to 18 s each on one H100.", "r²SCAN+rVV10 points that relax a cluster, in the DFT code, 2 runs (52 atoms): 8 to 9 s each on one H100.", "r²SCAN+rVV10 points that relax a cluster (first steps chosen on PET-OMat-S v1.0.0, corrected to them), in the DFT code, 3 runs (52 atoms): 13 to 27 s each on one H100.", "r²SCAN+rVV10 points that relax a cluster, with the search for lower states, in the DFT code, 2 runs (52 atoms): 23 to 31 s each on one H100.", "r²SCAN+rVV10 points that relax a cluster, with the search for lower states (first steps chosen on PET-OMat-S v1.0.0, corrected to them), in the DFT code (52 atoms): 28 s on one H100.", "PBEsol points that relax a cluster, with the search for lower states, in the DFT code (52 atoms): 16 s on one H100.", "rev-vdW-DF2 points that relax a cluster, with the search for lower states, in the DFT code (52 atoms): 19 s on one H100.", "HSE06+D3(BJ) single point of a cluster on its slab, with the search for lower states, in the DFT code, 2 runs (52 atoms): 50 to 58 s each on one H100.", "r²SCAN+rVV10 single points of a cluster lifted off its slab, with the search for lower states, in the DFT code, 2 runs (4 atoms): 10 to 15 s each on one H100.", "PBEsol points that relax a cluster, with the search for lower states (first steps chosen on PET-OMat-S v1.0.0, corrected to them), in the DFT code (52 atoms): 20 s on one H100.", "rev-vdW-DF2 points that relax a cluster, with the search for lower states (first steps chosen on PET-OMat-S v1.0.0, corrected to them), in the DFT code (52 atoms): 25 s on one H100."]}